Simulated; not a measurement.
{"formula": "Bi2(CO3)3", "space_group": "I2_13", "property": "dielectric response", "method": {"name": "r²SCAN perturbation theory, at 0 K", "program": "dft", "known_error": "In our tests of r²SCAN on salts of Pb or Bi, without spin–orbit coupling, no electronic permittivity under 10 was compared with a measurement."}, "notes": ["The indices and the reflectance, at normal incidence, hold well below the gap and above the vibrations, and the polarisability is by Clausius and Mossotti's relation.", "Tensors have x along a and y in the plane of a and b, and a Born tensor is that of the atom at its site's listed position, with a row for each direction of the field. An element's sites are numbered in the structure's order.", "The listed frequencies are harmonic, at Γ and transverse, with each degenerate set given once. Stability away from Γ wasn't calculated.", "The remaining notes are on the crystal's structure and ground state.", "With spin–orbit coupling a gap in r²SCAN is usually too narrow, so it needn't be nearer the real one than the gap without."], "values": {"static_permittivity": null, "electronic_permittivity": 3.36, "ionic_permittivity": null, "refractive_index": 1.83, "principal_refractive_indices": [1.832, 1.832, 1.832], "birefringence": 0.0, "reflectance_below_the_gap": 0.086, "electronic_polarisability_Å3_per_formula_unit": 21.9, "static_permittivity_tensor": null, "electronic_permittivity_tensor": [[3.36, 0, 0], [0, 3.36, 0], [0, 0, 3.36]], "born_charges_e": [{"site": "Bi", "mean": 5.02, "tensor": [[5.02, -0.26, -0.36], [-0.36, 5.02, -0.26], [-0.26, -0.36, 5.02]]}, {"site": "C", "mean": 2.17, "tensor": [[2.05, 0, 0], [0, 0.34, -0.71], [0, 0.03, 4.11]]}, {"site": "O1", "mean": -1.72, "tensor": [[-1.95, 0, 0], [0, -0.39, 0.32], [0, 0.24, -2.83]]}, {"site": "O2", "mean": -1.9, "tensor": [[-0.51, 0.57, 0.11], [0.12, -2.94, -0.58], [0.01, -0.58, -2.23]]}], "infrared_active_frequencies_cm-1": [43, 49, 62, 104, 114, 140, 162, 173, 205, 220, 276, 324, 699, 743, 760, 813, 820, 1098, 1421, 1447, 1499], "permittivity_that_each_adds": null, "other_optical_frequencies_cm-1": [69, 115, 138, 173, 189, 223, 706, 714, 1114, 1116, 1481, 1496], "highest_polar_longitudinal_frequency_cm-1": 1526}, "structure": {"cell": {"a": 9.42}, "sites": [["Bi", "8a", 0.0311, 0.0311, 0.0311], ["C", "12b", 0.3332, 0, 0.25], ["O", "12b", 0.4684, 0, 0.25], ["O", "24c", 0.0006, 0.1307, 0.2668]], "relaxed_in": "r²SCAN", "starting_structure": "a guess, made by putting other elements into another crystal's structure, and relaxing or resizing it with learned potentials"}, "ground_state": {"method": "r²SCAN", "program": "dft", "energy_above_hull_meV_per_atom": 0, "magnetic_order": "none"}, "notes_on_the_results": {"notes": ["The static permittivity is too unsure to count as a result. It rests on a polar vibration so soft, at 43 cm⁻¹, that a small error in the forces would change it by more than a fifth. As calculated, the static permittivity would be 94.4. The polar vibrations' mean frequency, weighted by what each adds and taken over inverse squares, is only roughly 47 cm⁻¹.", "The lowest optical vibration's kinetic energy is 48% O and 46% Bi, and the highest one's 71% C and 28% O.", "The remaining notes are on the crystal's structure and ground state.", "Without spin–orbit coupling, a wide gap in r²SCAN of an oxide of Bi is typically within about 10% of the measured edge of absorption."]}, "run_times": {"this_property": ["r²SCAN DFPT Γ-point phonons, permittivity and Born charges with their ground state (28 atoms, 3×3×3 k-mesh, further k-points of its own for the field's response): 66 s on 16 vCPUs (AMD EPYC)."]}}